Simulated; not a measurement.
{"property": "wetting of a surface by a metal: the energies of its first pseudomorphic layers", "metal": "Os", "substrate": "Au(111)", "series": ["Whole layers on Au(111), by the metal", "Whole layers of Os, by the substrate"], "slab": "The slab was cut from the bulk crystal, and its lowest 2 atoms are held. Its cell has 8 atoms.", "method": "Plane-wave PAW DFT, with a dipole correction, a 17×17 k-mesh and 0.15 eV of Gaussian smearing, from which the energies are extrapolated to none. r²SCAN+rVV10 (cutoff 570 eV) chose the structures. PBEsol (420 eV), rev-vdW-DF2 (420 eV) and RPBE (420 eV) relaxed those again wherever they give a value, with no wider search. Each of these has its own lattice constant. In the DFT code each final energy had a search for lower electronic states with collinear spins, which doesn't try every magnetic order. There is no spin–orbit, zero-point or thermal term, and no vibrations were calculated. The free atom is in each method's lowest state, which needn't be the real atom's.", "search": "Each layer has one atom in the face's smallest cell. It was relaxed from each deep hollow of the best stack so far. Each method then relaxed the best again from a shifted start with no symmetry, while the other places may be saddles. The buried layer began as the first, with its atom and the substrate's top one swapped. The face's smallest cell allows nothing with a longer period, such as a slightly denser or looser layer, a dislocation, a ripple, or an alloy or antiferromagnetic order within a layer, any of which could lie lower. The clean face is unreconstructed too, which favours wetting where the real one reconstructs.", "definitions": "A layer's energy is the best stack's with it less the best without it, for each atom, over the unstrained bulk metal. If the first is negative, a whole layer is lower than large islands on this bare surface, so the metal wets it in equilibrium. If it's positive, this pseudomorphic layer alone doesn't wet.", "known_errors": "This method missed our own mark against measurements. In r²SCAN+rVV10 the first layer's sign gave the observed growth in 29 of 35 pairs, and wrongly said 'wets' in 1 and 'does not wet' in 5, while guessing that metals alone are wetted gets 29. Most of the latter misses are cobalt's. Real growth needn't be in equilibrium, and no nitride or carbide was among those pairs. On twelve of their own faces, metals' layers, which should be zero, were within 0.04 eV of it (about 1% of their cohesive energies). The smallest cell can hold a layer that isn't stable. Growing a stack layer by layer can miss a lower one. ", "layers'_energies_over_the_bulk_metal_eV": {"layer 1": {"r²SCAN+rVV10": 2.38, "PBEsol": 2.29, "rev-vdW-DF2": 2.3, "RPBE": 2.4}, "layer 2": {"r²SCAN+rVV10": -0.32, "PBEsol": -0.34, "rev-vdW-DF2": -0.32, "RPBE": -0.29}, "layer 3": {"r²SCAN+rVV10": 0.16, "PBEsol": 0.14, "rev-vdW-DF2": 0.17, "RPBE": 0.22}}, "agreement_on_the_sign": {"layer 1": "all 4 methods agree", "layer 2": "all 4 methods agree", "layer 3": "all 4 methods agree"}, "first_layer's_change_of_the_surface_energy_J_per_m2": {"r²SCAN+rVV10": 5.24, "PBEsol": 5.08, "rev-vdW-DF2": 4.98, "RPBE": 5.04}, "first_layer's_binding_against_free_atoms_eV": {"r²SCAN+rVV10": 6.18, "PBEsol": 7.17, "rev-vdW-DF2": 6.41, "RPBE": 5.19}, "first_layer_buried_under_the_substrate's_top_layer_over_lying_on_it_eV": {"r²SCAN+rVV10": -0.58, "PBEsol": -0.62, "rev-vdW-DF2": -0.59, "RPBE": -0.61}, "free_atom's_unpaired_electrons": {"r²SCAN+rVV10": 4.0, "PBEsol": 4.0, "rev-vdW-DF2": 4.0, "RPBE": 4.0}, "bulk_metal_cohesive_energy_eV": {"r²SCAN+rVV10": 8.56, "PBEsol": 9.46, "rev-vdW-DF2": 8.71, "RPBE": 7.59}, "in_r²SCAN+rVV10": {"surface_cell_ang": [[2.9, 0.0], [1.45, 2.511]], "bulk_metal": "hcp, with a = 2.731 Å and c = 4.309 Å", "principal_strains_of_the_layers_percent": {"against its own hcp (0001)": [6.2, 6.2]}, "clean_slab": {"work_function_eV": 5.26}, "with 1 layer": {"neighbours_beneath_from_the_first_layer_up": ["3 Au at 2.78 Å, and straight above Au at a depth of 6.94 Å"], "top_layer's_other_places_over_this_one_eV": {"3 Au at 2.79 Å, and straight above Au at a depth of 4.61 Å": 0.04}, "bader_charges_from_the_first_layer_up_e": [0.06], "Hirshfeld_moments_from_the_first_layer_up_muB": [1.19], "top_layer's_d_band_centre_within_-10_to_8_eV_of_the_Fermi_level_eV": -1.09, "work_function_eV": 5.77, "atoms_ang": ["Au 1.450 0.837 2.000", "Au 2.900 1.674 4.368", "Au 0.000 -0.001 6.729", "Au 1.450 0.836 9.103", "Au 2.900 1.672 11.476", "Au 0.000 -0.003 13.853", "Au 1.450 0.834 16.224", "Au 2.900 1.670 18.576", "Os 4.349 2.507 20.792"]}, "with 2 layers": {"neighbours_beneath_from_the_first_layer_up": ["3 Au at 2.84 Å, and straight above Au at a depth of 7.04 Å", "3 Os at 2.56 Å, and straight above Au at a depth of 4.24 Å"], "top_layer's_other_places_over_this_one_eV": {"3 Os at 2.56 Å, and straight above Au at a depth of 6.66 Å": 0.03}, "bader_charges_from_the_first_layer_up_e": [0.17, -0.05], "Hirshfeld_moments_from_the_first_layer_up_muB": [0.0, 0.0], "top_layer's_d_band_centre_within_-10_to_8_eV_of_the_Fermi_level_eV": -1.76, "work_function_eV": 5.13, "atoms_ang": ["Au 1.450 0.837 2.000", "Au 2.900 1.674 4.368", "Au 0.000 0.000 6.730", "Au 1.450 0.837 9.102", "Au 2.900 1.674 11.476", "Au 0.000 -0.001 13.851", "Au 1.450 0.836 16.224", "Au 2.900 1.673 18.592", "Os 4.350 2.510 20.888", "Os 7.250 4.184 22.830"]}, "with 3 layers": {"neighbours_beneath_from_the_first_layer_up": ["3 Au at 2.83 Å, and straight above Au at a depth of 7.02 Å", "3 Os at 2.62 Å, and straight above Au at a depth of 4.30 Å", "3 Os at 2.60 Å, and straight above Os at a depth of 4.00 Å"], "top_layer's_other_places_over_this_one_eV": {"3 Os at 2.64 Å, and straight above Au at a depth of 8.74 Å": 0.55}, "bader_charges_from_the_first_layer_up_e": [0.06, 0.18, -0.11], "Hirshfeld_moments_from_the_first_layer_up_muB": [0.0, 0.0, 0.0], "top_layer's_d_band_centre_within_-10_to_8_eV_of_the_Fermi_level_eV": -1.55, "work_function_eV": 5.15, "atoms_ang": ["Au 1.450 0.837 2.000", "Au 2.900 1.674 4.368", "Au 0.001 0.000 6.729", "Au 1.449 0.836 9.102", "Au 2.898 1.666 11.476", "Au 0.000 -0.019 13.848", "Au 1.455 0.809 16.220", "Au 2.908 1.641 18.584", "Os 4.359 2.476 20.870", "Os 7.259 4.150 22.882", "Os 8.709 4.987 24.873"]}, "with the buried layer": {"top_atoms_ang": ["Au 0.000 -0.001 13.855", "Au 1.450 0.836 16.198", "Os 2.900 1.672 18.420", "Au 4.349 2.509 20.670"]}}, "run_times": ["r²SCAN+rVV10 relaxation of a bulk metal in the DFT code, 2 runs (1 to 2 atoms): 8 to 18 s each on 8 vCPUs (AMD EPYC).", "r²SCAN+rVV10 relaxation of a clean slab (8 atoms): 70 s on 16 vCPUs (AMD EPYC).", "r²SCAN+rVV10 relaxation of whole layers, with the search for lower states, in the DFT code, 8 runs (9 to 11 atoms): 473 to 1,812 s each on 8 vCPUs (AMD EPYC).", "r²SCAN+rVV10 relaxation of whole layers from a shifted start, with no symmetry, in the DFT code, 4 runs (9 to 11 atoms): 92 to 411 s each on 8 vCPUs (AMD EPYC).", "PBEsol relaxation of a bulk metal in the DFT code, 2 runs (1 to 2 atoms): 7 to 9 s each on 8 vCPUs (AMD EPYC).", "PBEsol relaxation of a clean slab (8 atoms): 6 s on 16 vCPUs (AMD EPYC).", "PBEsol relaxation of whole layers, with the search for lower states, in the DFT code, 4 runs (9 to 11 atoms): 141 to 377 s each on 8 vCPUs (AMD EPYC).", "PBEsol relaxation of whole layers from a shifted start, with no symmetry, in the DFT code, 4 runs (9 to 11 atoms): 55 to 165 s each on 8 vCPUs (AMD EPYC).", "rev-vdW-DF2 relaxation of a bulk metal in the DFT code, 2 runs (1 to 2 atoms): 7 to 17 s each on 8 vCPUs (AMD EPYC).", "rev-vdW-DF2 relaxation of a clean slab (8 atoms): 6 s on 16 vCPUs (AMD EPYC).", "rev-vdW-DF2 relaxation of whole layers, with the search for lower states, in the DFT code, 4 runs (9 to 11 atoms): 123 to 253 s each on 8 vCPUs (AMD EPYC).", "rev-vdW-DF2 relaxation of whole layers from a shifted start, with no symmetry, in the DFT code, 4 runs (9 to 11 atoms): 56 to 163 s each on 8 vCPUs (AMD EPYC).", "RPBE relaxation of a bulk metal in the DFT code, 2 runs (1 to 2 atoms): 7 to 9 s each on 8 vCPUs (AMD EPYC).", "RPBE relaxation of a clean slab (8 atoms): 7 s on 16 vCPUs (AMD EPYC).", "RPBE relaxation of whole layers, with the search for lower states, in the DFT code, 4 runs (9 to 11 atoms): 111 to 323 s each on 8 vCPUs (AMD EPYC).", "RPBE relaxation of whole layers from a shifted start, with no symmetry, in the DFT code, 4 runs (9 to 11 atoms): 70 to 198 s each on 8 vCPUs (AMD EPYC).", "r²SCAN+rVV10 single point of a clean slab, with the search for lower states, in the DFT code (8 atoms): 102 s on 16 vCPUs (AMD EPYC).", "r²SCAN+rVV10 states of a free atom in the DFT code (1 atoms): 363 s on 8 vCPUs (AMD EPYC).", "PBEsol single point of a clean slab, with the search for lower states, in the DFT code (8 atoms): 35 s on 16 vCPUs (AMD EPYC).", "PBEsol states of a free atom in the DFT code (1 atoms): 23 s on 8 vCPUs (AMD EPYC).", "rev-vdW-DF2 single point of a clean slab, with the search for lower states, in the DFT code (8 atoms): 36 s on 16 vCPUs (AMD EPYC).", "rev-vdW-DF2 states of a free atom in the DFT code (1 atoms): 43 s on 8 vCPUs (AMD EPYC).", "RPBE single point of a clean slab, with the search for lower states, in the DFT code (8 atoms): 32 s on 16 vCPUs (AMD EPYC).", "RPBE states of a free atom in the DFT code (1 atoms): 55 s on 8 vCPUs (AMD EPYC)."]}